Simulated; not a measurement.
{"formula": "BaPtP2O7", "space_group": "Pnma", "property": "lattice thermal conductivity", "of": {"temperature_K": 300}, "method": {"name": "harmonic phonons by finite displacements in r²SCAN", "program": "Our DFT code for the forces and phonopy 4.13 for the interpolation, with our own scripts for the force constants and sums", "known_error": "In our tests of r²SCAN, 11 of 136 crystals with a measured structure had an imaginary mode, and in 7 crystals whose lowest mode was at 20i to 73i cm⁻¹, VASP's lay within 9 cm⁻¹ of it."}, "notes": ["The values leave out spin–orbit coupling.", "The remaining notes are on the crystal's structure and ground state.", "In our tests on compounds of Rh, Ir, Pd, Pt or Au with oxygen or a halogen, the gap in r²SCAN was typically 30 to 50% narrower than HSE06's, which may itself be too wide."], "caution": "Some of these results are doubtful; see the notes after them.", "structure": {"cell": {"a": 13.888, "b": 6.203, "c": 7.532}, "sites": [["Ba", "4c", 0.2386, 0.25, 0.2508], ["Pt", "4a", 0, 0, 0], ["P", "4c", 0.1205, 0.25, 0.7259], ["P", "4c", 0.4149, 0.25, 0.8164], ["O", "4c", 0.0239, 0.25, 0.6077], ["O", "4c", 0.2051, 0.25, 0.6046], ["O", "4c", 0.3451, 0.25, 0.9652], ["O", "8d", 0.0931, 0.5424, 0.2043], ["O", "8d", 0.1177, 0.0445, 0.8423]], "relaxed_in": "r²SCAN", "starting_structure": "a guess, made by putting other elements into another crystal's structure, and relaxing or resizing it with learned potentials"}, "values": {"conductivity_W_per_m_K": null}, "ground_state": {"method": "r²SCAN", "program": "our DFT code", "energy_above_hull_meV_per_atom": 0, "magnetic_order": "none"}, "notes_on_the_results": {"notes": ["No conductivity was calculated, since the Boltzmann equation needs every phonon to be real.", "There are imaginary modes at 3 of the 8 wavevectors that were calculated. The lowest calculated mode is 20i cm⁻¹ at Γ. It has 48% of its kinetic energy on O, 37% on Pt and 11% on P. O moves furthest. So the crystal would probably distort at 0 K, unless zero-point motion prevents it. Heat can make such a structure stable, which harmonic phonons can't show."]}, "run_times": {"this_property": ["Our DFT code, r²SCAN single point, 174 runs: from 21 s (44 atoms, 48 k-points) to 3.8 min (88 atoms, 24 k-points) on 16 vCPUs, summing to 4.7 h.", "Our DFT code, r²SCAN DFPT permittivity and Born charges with their ground state (44 atoms, 40 k-points, further k-points of its own for the field's response): 9.2 min on 16 vCPUs (Intel Xeon).", "phonopy, phonon spectrum and thermal properties from given force constants (44 atoms): 12 s on 4 vCPUs (AMD EPYC).", "phonopy, phonon density of states from given force constants (44 atoms): 3 s on 4 vCPUs (AMD EPYC).", "Together these used 77 vCPU-hours."]}}